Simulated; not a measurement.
{"series": "Adsorption of GaMe3 on H-ended Si, beyond DFT", "what_changes": "the face", "about": "These values are gathered from the members' own records, and the series may have further members that aren't given here. A pair of members is compared in the methods that have both. The methods disagree on it if two put it in opposite orders, each by more than any stated margin, and it's otherwise too close to tell if one is within that margin. Signs are counted likewise. A percentage is null where the mean size is within the margin. Agreement between methods doesn't show that they're right.", "quantities": [{"quantity": "adsorption energy, in eV", "methods_and_checks": ["Plane-wave PAW DFT, with one adsorbate in a periodic slab's cell. A learned potential proposed the poses, r²SCAN+rVV10 relaxed the best, and the other functionals took its lowest structure, which they relaxed again on metals and left as it was elsewhere, so another form may be lower in them. Each value is for the lowest structure found in which the adsorbate stays whole, counted from the clean slab and the free adsorbate, and is negative for binding. A member that reacted in every start, or in effect in its lowest structure, is missing. Reactions weren't searched for and no barrier was calculated, so a member with no remark on a lower product may be only metastable too. Members can also differ in their cell, as each one's coverage shows, and unlike surfaces in their slab's thickness and in how fully they're ended. The methods beyond DFT are single points on r²SCAN+rVV10's structures. The RPA takes the whole slab and PBEsol's orbitals, and rSE adds renormalised single excitations. A CCSD(T)-corrected value is RPA+rSE's on the slab, or failing that r²SCAN+rVV10's, plus CCSD(T)'s difference from it on a capped cluster."], "members": [{"member": "Si(100)-(2×1), with one H on each dimer atom", "note": "0.8 per nm²; Ga partly bonded to the surface's H at 2.09 Å; the search also met a lower product of a reaction, at -0.64 eV in r²SCAN+rVV10; in r²SCAN+rVV10 its class is unchecked against measurements; in CCSD(T) its class is unchecked against measurements", "CCSD(T)-corrected": -0.45, "RPA+rSE": -0.48, "RPA": -0.34, "r²SCAN+rVV10": -0.47, "rev-vdW-DF2": -0.43, "RPBE-D3": -0.39, "HSE06-D3": -0.58, "ωB97M-V": -0.52}, {"member": "Si(111), with one H on each top Si atom", "note": "0.9 per nm²; Ga partly bonded to the surface's H at 2.17 Å; in r²SCAN+rVV10 its class is unchecked against measurements; in CCSD(T) its class is unchecked against measurements", "CCSD(T)-corrected": -0.35, "RPA+rSE": -0.37, "RPA": -0.27, "r²SCAN+rVV10": -0.37, "rev-vdW-DF2": -0.38, "RPBE-D3": -0.36, "HSE06-D3": -0.5, "ωB97M-V": -0.4}], "agreement": {"margin": 0.05, "all methods": {"on_each_member's_sign": {"agree": 2, "disagree": 0}, "on_each_pair's_order": {"agree": 0, "disagree": 0, "too_close_to_tell": 1}}, "RPA+rSE against CCSD(T)-corrected": {"on_each_member's_sign": {"agree": 2, "disagree": 0}, "on_each_pair's_order": {"agree": 1, "disagree": 0}, "mean_difference": -0.025, "mean_absolute_difference_as_percent_of_the_mean_size": 6.2, "mean_absolute_difference_in_changes_between_members_as_percent_of_their_mean_size": 10.0}, "RPA against CCSD(T)-corrected": {"on_each_member's_sign": {"agree": 2, "disagree": 0}, "on_each_pair's_order": {"agree": 1, "disagree": 0}, "mean_difference": 0.095, "mean_absolute_difference_as_percent_of_the_mean_size": 23.7, "mean_absolute_difference_in_changes_between_members_as_percent_of_their_mean_size": 30.0}, "r²SCAN+rVV10 against CCSD(T)-corrected": {"on_each_member's_sign": {"agree": 2, "disagree": 0}, "on_each_pair's_order": {"agree": 1, "disagree": 0}, "mean_difference": -0.02, "mean_absolute_difference_as_percent_of_the_mean_size": 5.0, "mean_absolute_difference_in_changes_between_members_as_percent_of_their_mean_size": 0.0}, "rev-vdW-DF2 against CCSD(T)-corrected": {"on_each_member's_sign": {"agree": 2, "disagree": 0}, "on_each_pair's_order": {"agree": 0, "disagree": 0, "too_close_to_tell": 1}, "mean_difference": -0.005, "mean_absolute_difference_as_percent_of_the_mean_size": 6.3, "mean_absolute_difference_in_changes_between_members_as_percent_of_their_mean_size": 50.0}, "RPBE-D3 against CCSD(T)-corrected": {"on_each_member's_sign": {"agree": 2, "disagree": 0}, "on_each_pair's_order": {"agree": 0, "disagree": 0, "too_close_to_tell": 1}, "mean_difference": 0.025, "mean_absolute_difference_as_percent_of_the_mean_size": 8.8, "mean_absolute_difference_in_changes_between_members_as_percent_of_their_mean_size": 70.0}, "HSE06-D3 against CCSD(T)-corrected": {"on_each_member's_sign": {"agree": 2, "disagree": 0}, "on_each_pair's_order": {"agree": 1, "disagree": 0}, "mean_difference": -0.14, "mean_absolute_difference_as_percent_of_the_mean_size": 35.0, "mean_absolute_difference_in_changes_between_members_as_percent_of_their_mean_size": 20.0}, "ωB97M-V against CCSD(T)-corrected": {"on_each_member's_sign": {"agree": 2, "disagree": 0}, "on_each_pair's_order": {"agree": 1, "disagree": 0}, "mean_difference": -0.06, "mean_absolute_difference_as_percent_of_the_mean_size": 15.0, "mean_absolute_difference_in_changes_between_members_as_percent_of_their_mean_size": 20.0}}}]}